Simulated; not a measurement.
{"formula": "SrTi8S16", "space_group": "P-3m1", "property": "orbital make-up of the electronic states", "method": {"name": "r²SCAN+rVV10, with Löwdin's projections of the states", "program": "our DFT code", "known_error": "In our tests on 61 crystals, our DFT code and VASP agreed within 0.05 eV on a centre and 1 point on a share nine times in ten, but another choice of orbitals often changes a share by 10 to 60% of itself, and typically moves a centre by 0.1 eV, or by 0.3 for an early metal's d and 0.7 for a metal's p."}, "notes": ["Our DFT code projects the states on free atoms' orbitals, made orthogonal by Löwdin's method, and our own script averages over energy, so counts and shares are approximate.", "A shell's centre is the mean energy of the middle 80% of its filled states, over all its element's atoms, and its marks are the means around their 10% and 90% points. Its count includes its share of the bonds, so a formally empty shell has one too.", "Energies are from the Fermi level, and states are counted down to −17 eV. A shell may have gaps between its marks, so its centre is a mean and needn't be a level. Weight in a distant band can pull a mark far out, and the centre too.", "Densities of states are of both spins, and are converged to about 5%, except beside narrow peaks and in dips. Those at the Fermi level are averaged over about 0.1 eV, so beside a steep edge they take in its tail.", "The rest of the states lies in shells that aren't named, such as most elements' outer s, or in no orbital, as between the atoms. Most metals' empty p shells aren't projected on, so their neighbours' counts and shares take in part of that weight.", "The empty d shell of Sr is projected on for the shares, and not for the counts.", "The d shell of Sr is wide enough to take in part of the neighbours' states, so its weight at the Fermi level can be too high."], "values": {"filled_shells": {"Ti 3d": {"electrons_per_atom": 2.6, "centre_eV": null, "lower_mark_eV": null, "upper_mark_eV": -1.3}, "S 3p": {"electrons_per_atom": 4.6, "centre_eV": -3.57, "lower_mark_eV": -5.3, "upper_mark_eV": -1.9}}, "states_at_the_fermi_level_per_eV_per_atom": 0.43, "mean_states_per_eV_per_atom_in_ranges_from_the_fermi_level": {"−1.5 to 0 eV": 0.14, "−0.3 to 0 eV": 0.26, "0 to 0.3 eV": 0.61, "0 to 1.5 eV": 0.94}, "shares_at_the_fermi_level_percent": {"Ti 3d": 79, "S 3p": 16, "Sr 4d": 1, "the rest": 5}, "states_at_the_fermi_level_per_eV_per_atom_of_its_element": {"Sr 4d": 0.065, "Ti 3d": 1.06, "S 3p": 0.1}}, "structure": {"cell": {"a": 6.826, "c": 12.973}, "sites": [["Sr", "1a", 0, 0, 0], ["Ti", "2c", 0, 0, 0.2838], ["Ti", "6i", 0.4981, 0.5019, 0.2802], ["S", "2d", "1/3", "2/3", 0.1681], ["S", "2d", "1/3", "2/3", 0.6144], ["S", "6i", 0.1671, 0.8329, 0.3884], ["S", "6i", 0.1673, 0.8327, 0.831]], "relaxed_in": "r²SCAN+rVV10", "starting_structure": "a guess, made by putting other elements into another crystal's structure, and relaxing or resizing it with learned potentials"}, "ground_state": {"method": "r²SCAN+rVV10", "program": "our DFT code", "energy_above_hull_meV_per_atom": 0, "magnetic_order": "none"}, "notes_on_the_results": {"notes": ["Part of Ti 3d lies far down, among the s bands, which pull its lower mark down to −8.5 eV, and can pull its centre too, which comes out at −3.67 eV, so neither is given as a value.", "Within 1.5 eV of the Fermi level the density of states, per eV and atom and averaged over about 0.1 eV, is highest (2.08) at +1.30 eV. Unaveraged, it is under 0.002, as in a gap or a very light band, from about −0.63 to −0.33 eV."]}, "run_times": {"this_property": ["Our DFT code, r²SCAN+rVV10 single point with density of states, 2 runs (25 atoms, 108 k-points, 605-point k-mesh for the density of states): 40 to 41 s each on 16 vCPUs (AMD EPYC).", "Of these, the runs added for the analysis of the shells (methods run: r²SCAN+rVV10) used 11 vCPU-minutes.", "Of these, the runs added for the analysis of the Fermi level (methods run: r²SCAN+rVV10) used 11 vCPU-minutes.", "A calculation may also rest on runs that weren't added for it."]}}